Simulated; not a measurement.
{"formula": "LiGd2OsO6", "space_group": "P2_1/c", "property": "altermagnetism and spin splitting", "method": {"name": "r²SCAN", "program": "dft", "known_error": "Its classing of a given order agreed with a second analysis for all 137 antiferromagnets in our tests, so it is as sure as the calculated order and structure."}, "notes": ["These values belong to the calculated collinear order, which may well not be the real one, and another order would have others.", "The values leave out spin–orbit coupling.", "The remaining notes are on the crystal's structure and ground state.", "A non-collinear magnetic order, of which none was calculated, may be lower.", "With spin–orbit coupling a gap in r²SCAN is usually too narrow, so it needn't be nearer the real one than the gap without.", "The magnetic orders were compared without spin–orbit coupling, which is strong on Os, and can change which is lowest.", "r²SCAN can choose the wrong magnetic order, or give one to a crystal that really has none."], "caution": "The crystal's structure or ground state is in some doubt; see the notes after the results.", "values": {"is_altermagnet": false, "largest_spin_moment_within_a_sphere_μB": 6.85, "best_other_order_less_best_altermagnet_meV_per_magnetic_atom": -3.8}, "structure": {"cell": {"a": 5.337, "b": 5.733, "c": 9.244, "beta": 124.49}, "sites": [["Li", "2a", 0, 0, 0], ["Gd", "4e", 0.2293, 0.0759, 0.7486], ["Os", "2d", 0.5, 0, 0.5], ["O", "4e", 0.1461, 0.182, 0.448], ["O", "4e", 0.2658, 0.708, 0.4409], ["O", "4e", 0.366, 0.0381, 0.2553]], "relaxed_in": "r²SCAN", "starting_structure": "a guess, made by putting other elements into another crystal's structure, and relaxing or resizing it with learned potentials"}, "ground_state": {"method": "r²SCAN", "program": "dft", "energy_above_hull_meV_per_atom": 0, "magnetic_order": "antiferromagnetic"}, "notes_on_the_results": {"notes": ["In the calculated order, Os spins are opposed in all of the Os–Os pairs at 5.34 Å and in half at 5.44 Å. In the calculated order, Gd spins are opposed in half of the Gd–Gd pairs at 3.78 Å and in none at 3.89 Å. The real crystal's pattern can be another.", "It isn't an altermagnet, since a translation takes one spin's atoms to the other's, which makes the two spins' bands the same at every k-point. Of the orders that were searched, the best altermagnet lies 3.8 meV per Gd or Os atom higher. That compares the best order of each sort on the structure and k-points of the search's rougher runs, and so leaves out what each gains by relaxing.", "The remaining notes are on the crystal's structure and ground state.", "In rougher runs, whose k-points may differ, another magnetic order lies only 2.3 meV per Gd or Os atom above the one that is given, and has a gap in r²SCAN that is about 0.3 eV narrower.", "The ground state's band edges weren't searched for again with spin–orbit coupling, so its gap with that may be too wide.", "Without a U, the gap in r²SCAN of a compound with moments on an open d shell can be several times too narrow."]}}